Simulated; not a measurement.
{"material": "C2/m Ta₂Te₃(20-1) on Cm AlGa₃N₄(010) [wurtzite (11-20)]", "family": "metals on semiconductors and insulators", "design": {"substrate": "AlGa3N4", "film": "Ta2Te3", "fit": 1}, "method": "One abrupt interface between two stoichiometric slabs in vacuum, at 0 K, with the film strained to the substrate. Indices are on the axes of each space group's standard setting. Each crystal was relaxed beforehand in r²SCAN+rVV10 in VASP. The learned potential PET-MAD ranked its faces and endings, and with D3 chose the arrangement, and but for magnetic metals and some other magnets set the film's thinning and inner displacements and each slab's far face, which DFT holds as they are. r²SCAN+rVV10 in our DFT code (PAW, 480 eV, dipole correction) relaxed up to 6 Å on each side of the interface, and the same atoms of each slab alone, for up to three pairs of endings. The values are those of the pair with the highest work of separation less the cost of its two cuts, which is the potential's less what the bare slabs gain in DFT. Band edges are those of the unstrained bulk crystals in HSE06, plus any spin–orbit shift from r²SCAN in VASP, lined up by the atoms' potentials in each slab's middle, and followed to the interface along any field there.", "check_against_measurements": {"summary": "The barriers were compared with published measurements on 249 pairs, whatever face was measured and with a pair's two barriers related by its measured gap, and were 0.45 eV off for electrons and 0.53 for holes (root mean square), with the largest misses on wide gaps. Their differences between two substrates under one metal beat predicting none, though for electrons only narrowly without the gaps of over 5 eV, but those between two metals on one substrate didn't: they were 0.44 eV off against 0.38, though 70% of those measured at 0.2 eV or more had the right sign. The works were compared with those of 62 pairs, mostly from liquid drops on ceramics or glass and then raised by 28% (the median by which the solid metals' calculated surface energies exceed their liquids' measured surface tensions), and were 0.76 J/m² too high on average, most of all on nitrides, SiC and diamond, and their differences were worse than predicting none (1.04 against 0.54 J/m²). The dipole is unchecked. Where two metals' barriers were calculated to differ by 0.65 eV or more, the measured difference was typically a third of that, so a ranking of metals is the calculation's, and may not hold in real contacts. The 25 electron barriers that were calculated at 0.6 eV or less, with 1.5 eV or more for holes, were 0.5 eV too low on average. About a fifth of the library was added after this comparison: most of its magnets, ordered alloys and semimetals, every crystal of over 24 atoms, and those with Pr, Nd or a noble gas. Eleven electron barriers with those metals, seven of them Cr's, were then 0.77 eV off, or 0.43 without Cr on BN, which was 2.2 eV too low. Three more were stopped unfinished.", "properties": {"electron barrier": {"bar": "missed, with an error in a change of substrate of 0.63 eV, against a bar of 0.40 and 1.31 for predicting no change", "least_change_taken_as_resolved": "0.65 eV"}, "hole barrier": {"bar": "missed, with an error in a change of substrate of 0.80 eV, against a bar of 0.40 and 1.71 for predicting no change", "least_change_taken_as_resolved": "0.8 eV"}}, "failed": {"a barrier's change between two metals on one substrate": "an error of 0.44 eV, against a bar of 0.40 and 0.38 for predicting no change", "work of separation": "an error in a change of 1.04 J/m², against a bar of 0.45 and 0.54 for predicting no change"}}, "known_limit": "Against measurements of liquid metals on crystals with a gap, this method's works of separation did worse than predicting no change. They are those of ideal, clean faces, and can be many times the measured ones, above all on diamond, SiC and nitrides. Our DFT code often warns that a k-mesh, which is shifted off Γ, lacks the crystal's symmetry. For 107 bulk crystals with that warning, the HSE06 gaps were within 0.1 eV of VASP's. Its effect on the slabs is untested.", "warnings": ["AlGa₃N₄ is a small ordered cell, which stands for a crystal whose mixed atoms are usually disordered. Its gap and band edges may differ from a random one's by a few tenths of an eV.", "Nothing tests how far the two crystals would react in time, or whether this interface could be grown. Other faces, endings or oxygen contents can give very different values."], "substrate": {"formula": "AlGa3N4", "space_group": "Cm", "lattice_lengths_A": [11.642, 3.161, 5.475], "face": "(010)", "cells_in_the_ending": 1, "outer_planes_before_relaxing": "AlGa₃N₄, AlGa₃N₄ at 1.6 Å", "on_the_relaxed_bare_face": "each element's outermost atom lies at a depth of 0.0 Å for N, 0.2 Å for Ga and 0.3 Å for Al", "hse06_gap_eV": 3.73, "r2scan_rvv10_gap_without_spin_orbit_coupling_eV": 2.87, "spin_orbit_coupling_included": true, "bare_ionisation_energy_eV": 6.68, "bare_electron_affinity_eV": 2.95}, "film": {"formula": "Ta2Te3", "space_group": "C2/m", "lattice_lengths_A": [14.65, 3.519, 12.299], "face": "(20-1)", "cells_in_the_ending": 1, "outer_planes_before_relaxing": "Te, Te₂ at 0.8 Å, Ta at 1.9 Å, Ta at 2.3 Å", "on_the_relaxed_bare_face": "each element's outermost atom lies at a depth of 0.0 Å for Te and 1.9 Å for Ta", "note": "The lattice lengths are the unstrained crystal's, and the bare levels the strained film's.", "bare_work_function_eV": 4.85}, "fit": "3 cells of Ta₂Te₃(20-1) on 2 of AlGa₃N₄(010), with [010] along [001], in 112.5 Å² and 252 atoms; the film is strained by +3.7% and +0.0% in the plane and −1.9% along its normal", "values": {"electron_barrier_eV": 2.16, "hole_barrier_eV": 1.57, "work_of_separation_J_per_m2": 0.35, "shortest_distance_across_A": 2.85, "interface_dipole_eV": -0.27}, "standard_errors": {}, "definitions": {"electron_barrier_eV": "The substrate's conduction edge less the Fermi level.", "hole_barrier_eV": "The Fermi level less the substrate's valence edge.", "work_of_separation_J_per_m2": "The energy to part the interface into two relaxed slabs, with the film still strained.", "shortest_distance_across_A": "The shortest distance between an atom of the substrate and one of the film.", "interface_dipole_eV": "How far joining raises the film's levels against the substrate's, from where a common vacuum level puts them."}, "search": ["the learned potential PET-MAD, with D3's dispersion, relaxed 32 placings, and has a work of separation of 0.43 J/m² for this one", "AlGa₃N₄ ends, before relaxing and in one cell of its face, in AlGa₃N₄, AlGa₃N₄ at 1.6 Å", "Ta₂Te₃ ends, before relaxing and in one cell of its face, in Te, Te₂ at 0.8 Å, Ta at 1.9 Å, Ta at 2.3 Å", "AlGa₃N₄'s indices are on its ordered cell's axes, and its (010) is the (11-20) face of its parent wurtzite"], "other_endings": [], "bonding": "shortest distance across 2.85 Å (Te–N, the film's atom first); contacts within 1.17 times their covalent radii and 0.7 Å of both atoms' shortest: Te–Al 0.9 per nm² at 2.95 Å", "structure": {"cell_A": [[-10.951, 0.0, 0.0], [-5.476, -10.274, 0.0], [0.0, 0.0, 44.8]], "symbols": "Ga Ga Ga Al N N N N Ga Ga Ga Al N N N N Ga Ga Ga Al N N N N Ga Ga Ga Al N N N N Ga Ga Ga Al N N N N Ga Ga Ga Al N N N N Ga Ga Ga Al N N N N Ga Ga Ga Al N N N N Ga Ga Ga Al N N N N Ga Ga Ga Al N N N N Ga Ga Ga Al N N N N Ga Ga Ga Al N N N N Ga Ga Ga Al N N N N Ga Ga Ga Al N N N N Ga Ga Ga Al N N N N Ga Ga Ga Al N N N N Ga Ga Ga Al N N N N Ga Ga Ga Al N N N N Ga Ga Ga Al N N N N Ga Ga Ga Al N N N N Ga Ga Ga Al N N N N Ga Ga Ga Al N N N N Ga Ga Ga Al N N N N Ga Ga Ga Al N N N N Te Te Te Ta Ta Ta Ta Te Te Te Te Te Te Ta Ta Ta Ta Te Te Te Te Te Te Ta Ta Ta Ta Te Te Te Te Te Te Ta Ta Ta Ta Te Te Te Te Te Te Ta Ta Ta Ta Te Te Te Te Te Te Ta Ta Ta Ta Te Te Te", "substrate_atoms": 192, "positions_from_the_learned_potential_A": [[-8.41, -5.25, 6.76], [-9.87, -7.83, 6.77], [-2.92, -0.1, 6.76], [-9.86, -2.66, 6.79], [-8.2, -7.06, 6.62], [-10.07, -9.63, 6.51], [-8.24, -1.91, 6.57], [-10.05, -4.42, 6.55], [-10.98, -10.27, 8.08], [-7.28, -2.55, 8.09], [-10.97, -5.12, 8.08], [-7.29, -7.69, 8.11], [-10.92, -1.95, 8.14], [-7.3, -4.49, 8.12], [-5.52, -7.07, 8.13], [-7.31, -9.58, 8.12], [-8.22, -5.14, 9.73], [-10.03, -7.69, 9.74], [-8.21, -10.26, 9.74], [-10.03, -2.56, 9.74], [-8.17, -7.1, 9.72], [-10.05, -9.64, 9.7], [-8.24, -1.94, 9.71], [-10.04, -4.46, 9.7], [-5.48, -0.0, 11.29], [-7.3, -2.56, 11.29], [-10.94, -5.12, 11.29], [-7.3, -7.69, 11.29], [-10.91, -1.96, 11.29], [-7.3, -4.5, 11.29], [-5.51, -7.07, 11.29], [-7.29, -9.58, 11.29], [-8.21, -5.14, 12.87], [-10.04, -7.69, 12.87], [-8.2, -10.25, 12.87], [-10.04, -2.55, 12.87], [-8.17, -7.1, 12.87], [-10.04, -9.64, 12.87], [-8.25, -1.93, 12.87], [-10.03, -4.45, 12.87], [-5.48, -0.0, 14.45], [-7.3, -2.56, 14.45], [-10.94, -5.12, 14.45], [-7.3, -7.69, 14.45], [-10.91, -1.96, 14.45], [-7.3, -4.5, 14.45], [-5.51, -7.07, 14.45], [-7.29, -9.58, 14.45], [-8.21, -5.14, 16.03], [-10.04, -7.69, 16.03], [-8.2, -10.25, 16.03], [-10.04, -2.55, 16.03], [-8.17, -7.1, 16.03], [-10.04, -9.64, 16.03], [-8.25, -1.93, 16.03], [-10.03, -4.45, 16.03], [-5.48, -0.0, 17.62], [-7.3, -2.56, 17.62], [-10.94, -5.12, 17.62], [-7.3, -7.69, 17.62], [-10.91, -1.96, 17.62], [-7.3, -4.5, 17.62], [-5.51, -7.07, 17.62], [-7.29, -9.58, 17.62], [-8.21, -5.14, 19.2], [-10.03, -7.69, 19.18], [-8.2, -10.25, 19.2], [-10.03, -2.55, 19.19], [-8.18, -7.1, 19.19], [-10.04, -9.63, 19.19], [-8.25, -1.93, 19.19], [-10.03, -4.45, 19.19], [-10.95, -10.27, 20.76], [-7.29, -2.55, 20.75], [-10.95, -5.12, 20.74], [-7.3, -7.69, 20.77], [-10.9, -1.96, 20.77], [-7.31, -4.5, 20.79], [-5.51, -7.07, 20.74], [-7.31, -9.59, 20.79], [-8.23, -5.14, 22.41], [-10.03, -7.7, 22.37], [-8.2, -10.23, 22.43], [-10.03, -2.53, 22.38], [-8.19, -7.09, 22.37], [-10.03, -9.63, 22.39], [-8.25, -1.93, 22.36], [-10.03, -4.44, 22.36], [-5.69, -0.07, 23.75], [-7.14, -2.67, 23.73], [-11.16, -5.21, 23.67], [-7.12, -7.76, 23.78], [-10.92, -1.92, 23.87], [-7.3, -4.49, 23.96], [-5.45, -7.03, 23.82], [-7.27, -9.54, 23.94], [-2.94, -5.25, 6.76], [-4.39, -7.83, 6.77], [-8.39, -0.1, 6.76], [-4.38, -2.66, 6.79], [-13.67, -7.06, 6.62], [-15.55, -9.63, 6.51], [-2.76, -1.91, 6.57], [-4.57, -4.42, 6.55], [-5.5, -10.27, 8.08], [-1.81, -2.55, 8.09], [-5.49, -5.12, 8.08], [-12.76, -7.69, 8.11], [-5.44, -1.95, 8.14], [-12.78, -4.49, 8.12], [-10.99, -7.07, 8.13], [-12.78, -9.58, 8.12], [-2.75, -5.14, 9.73], [-4.56, -7.69, 9.74], [-13.69, -10.26, 9.74], [-4.55, -2.56, 9.74], [-13.64, -7.1, 9.72], [-15.53, -9.64, 9.7], [-2.76, -1.94, 9.71], [-4.57, -4.46, 9.7], [-10.95, -0.0, 11.29], [-1.82, -2.56, 11.29], [-5.47, -5.12, 11.29], [-12.77, -7.69, 11.29], [-5.43, -1.96, 11.29], [-12.78, -4.5, 11.29], [-10.99, -7.07, 11.29], [-12.77, -9.58, 11.29], [-13.69, -5.14, 12.87], [-4.56, -7.69, 12.87], [-13.68, -10.25, 12.87], [-4.56, -2.55, 12.87], [-13.65, -7.1, 12.87], [-15.51, -9.64, 12.87], [-2.77, -1.93, 12.87], [-4.56, -4.45, 12.87], [-10.95, -0.0, 14.45], [-1.82, -2.56, 14.45], [-5.47, -5.12, 14.45], [-12.77, -7.69, 14.45], [-5.43, -1.96, 14.45], [-12.78, -4.5, 14.45], [-10.99, -7.07, 14.45], [-12.77, -9.58, 14.45], [-13.69, -5.14, 16.03], [-4.56, -7.69, 16.03], [-13.68, -10.25, 16.03], [-4.56, -2.55, 16.03], [-13.65, -7.1, 16.03], [-15.51, -9.64, 16.03], [-2.77, -1.93, 16.03], [-4.56, -4.45, 16.03], [-10.95, -0.0, 17.62], [-1.82, -2.56, 17.62], [-5.47, -5.12, 17.62], [-12.77, -7.69, 17.62], [-5.43, -1.96, 17.62], [-12.78, -4.5, 17.62], [-10.99, -7.07, 17.62], [-12.77, -9.58, 17.62], [-2.74, -5.14, 19.19], [-4.56, -7.7, 19.18], [-13.68, -10.25, 19.19], [-4.56, -2.55, 19.19], [-13.65, -7.1, 19.19], [-15.51, -9.64, 19.2], [-2.77, -1.93, 19.19], [-4.55, -4.45, 19.19], [-0.01, -0.0, 20.78], [-1.82, -2.54, 20.76], [-5.48, -5.12, 20.74], [-12.77, -7.69, 20.75], [-5.43, -1.95, 20.76], [-12.78, -4.49, 20.78], [-10.98, -7.07, 20.76], [-12.77, -9.59, 20.77], [-2.77, -5.12, 22.37], [-4.54, -7.71, 22.33], [-13.7, -10.25, 22.39], [-4.55, -2.52, 22.37], [-13.67, -7.07, 22.31], [-15.52, -9.64, 22.38], [-2.77, -1.91, 22.37], [-4.56, -4.41, 22.34], [-0.13, -0.08, 23.87], [-1.66, -2.66, 23.73], [-5.62, -5.22, 23.68], [-12.75, -7.75, 23.78], [-5.47, -1.89, 23.87], [-12.83, -4.47, 23.94], [-11.07, -7.04, 23.82], [-12.81, -9.54, 23.9], [-3.1, -3.18, 38.29], [-6.76, -10.17, 37.56], [-12.22, -6.75, 37.52], [-12.23, -4.14, 36.38], [-3.1, -1.56, 36.05], [-12.23, -8.91, 35.7], [-14.05, -6.32, 35.42], [-3.1, -3.73, 34.28], [-1.28, -0.3, 34.18], [-12.23, -7.24, 33.49], [-12.22, -2.79, 31.1], [-12.24, -9.79, 30.44], [-14.07, -6.3, 30.27], [-3.09, -3.69, 29.16], [-1.24, -1.12, 28.88], [-13.93, -8.48, 28.5], [-12.19, -5.86, 28.24], [-12.24, -3.26, 27.05], [-8.6, -10.16, 27.03], [-13.98, -6.81, 26.25], [-10.4, -3.18, 38.29], [-14.06, -10.17, 37.56], [-8.57, -6.75, 37.52], [-8.58, -4.14, 36.38], [-10.4, -1.56, 36.05], [-8.58, -8.91, 35.7], [-10.4, -6.32, 35.42], [-10.4, -3.73, 34.28], [-8.58, -0.3, 34.18], [-8.58, -7.24, 33.49], [-8.57, -2.79, 31.1], [-8.59, -9.75, 30.46], [-10.44, -6.31, 30.4], [-10.42, -3.67, 29.16], [-8.67, -1.12, 28.87], [-10.43, -8.49, 28.6], [-8.62, -5.81, 28.37], [-8.57, -3.26, 27.05], [-15.9, -10.02, 26.98], [-10.35, -6.81, 26.45], [-6.75, -3.18, 38.29], [-10.41, -10.17, 37.56], [-4.92, -6.75, 37.52], [-4.93, -4.14, 36.38], [-6.75, -1.56, 36.05], [-4.93, -8.91, 35.7], [-6.75, -6.32, 35.42], [-6.75, -3.73, 34.28], [-4.93, -0.3, 34.18], [-4.93, -7.24, 33.49], [-4.92, -2.79, 31.1], [-15.88, -9.65, 30.37], [-6.68, -6.28, 30.31], [-6.74, -3.68, 29.15], [-4.87, -1.15, 28.91], [-6.86, -8.48, 28.57], [-4.91, -5.88, 28.15], [-4.91, -3.3, 27.04], [-12.18, -10.22, 27.06], [-6.9, -6.78, 26.41]], "relaxed_positions_A": [[-8.41, -5.25, 6.76], [-9.87, -7.83, 6.77], [-2.92, -0.1, 6.76], [-9.86, -2.66, 6.79], [-8.2, -7.06, 6.62], [-10.07, -9.63, 6.51], [-8.24, -1.91, 6.57], [-10.05, -4.42, 6.55], [-10.98, -10.27, 8.08], [-7.28, -2.55, 8.09], [-10.97, -5.12, 8.08], [-7.29, -7.69, 8.11], [-10.92, -1.95, 8.14], [-7.3, -4.49, 8.12], [-5.52, -7.07, 8.13], [-7.31, -9.58, 8.12], [-8.22, -5.14, 9.73], [-10.03, -7.69, 9.74], [-8.21, -10.26, 9.74], [-10.03, -2.56, 9.74], [-8.17, -7.1, 9.72], [-10.05, -9.64, 9.7], [-8.24, -1.94, 9.71], [-10.04, -4.46, 9.7], [-5.48, -0.0, 11.29], [-7.3, -2.56, 11.29], [-10.94, -5.12, 11.29], [-7.3, -7.69, 11.29], [-10.91, -1.96, 11.29], [-7.3, -4.5, 11.29], [-5.51, -7.07, 11.29], [-7.29, -9.58, 11.29], [-8.21, -5.14, 12.87], [-10.04, -7.69, 12.87], [-8.2, -10.25, 12.87], [-10.04, -2.55, 12.87], [-8.17, -7.1, 12.87], [-10.04, -9.64, 12.87], [-8.25, -1.93, 12.87], [-10.03, -4.45, 12.87], [-5.48, -0.0, 14.45], [-7.3, -2.56, 14.45], [-10.94, -5.12, 14.45], [-7.3, -7.69, 14.45], [-10.91, -1.96, 14.45], [-7.3, -4.5, 14.45], [-5.51, -7.07, 14.45], [-7.29, -9.58, 14.45], [-8.21, -5.14, 16.03], [-10.04, -7.69, 16.03], [-8.2, -10.25, 16.03], [-10.04, -2.55, 16.03], [-8.17, -7.1, 16.03], [-10.04, -9.64, 16.03], [-8.25, -1.93, 16.03], [-10.03, -4.45, 16.03], [-5.48, -0.0, 17.62], [-7.3, -2.56, 17.62], [-10.94, -5.12, 17.62], [-7.3, -7.69, 17.62], [-10.91, -1.96, 17.62], [-7.3, -4.5, 17.62], [-5.51, -7.07, 17.62], [-7.29, -9.58, 17.62], [-8.21, -5.14, 19.2], [-10.03, -7.69, 19.19], [-8.2, -10.25, 19.2], [-10.03, -2.55, 19.2], [-8.18, -7.09, 19.19], [-10.04, -9.63, 19.19], [-8.24, -1.93, 19.19], [-10.03, -4.45, 19.19], [-10.95, -10.27, 20.77], [-7.3, -2.56, 20.76], [-10.95, -5.12, 20.75], [-7.3, -7.69, 20.77], [-10.91, -1.96, 20.77], [-7.31, -4.5, 20.79], [-5.51, -7.07, 20.75], [-7.3, -9.59, 20.78], [-8.23, -5.13, 22.42], [-10.03, -7.69, 22.38], [-8.2, -10.23, 22.42], [-10.03, -2.53, 22.38], [-8.19, -7.08, 22.37], [-10.03, -9.62, 22.38], [-8.26, -1.92, 22.36], [-10.03, -4.44, 22.37], [-5.67, -0.08, 23.76], [-7.15, -2.66, 23.74], [-11.15, -5.2, 23.7], [-7.12, -7.76, 23.77], [-10.94, -1.93, 23.88], [-7.31, -4.48, 23.98], [-5.47, -7.03, 23.84], [-7.28, -9.54, 23.94], [-2.94, -5.25, 6.76], [-4.39, -7.83, 6.77], [-8.39, -0.1, 6.76], [-4.38, -2.66, 6.79], [-13.67, -7.06, 6.62], [-15.55, -9.63, 6.51], [-2.76, -1.91, 6.57], [-4.57, -4.42, 6.55], [-5.5, -10.27, 8.08], [-1.81, -2.55, 8.09], [-5.49, -5.12, 8.08], [-12.76, -7.69, 8.11], [-5.44, -1.95, 8.14], [-12.78, -4.49, 8.12], [-10.99, -7.07, 8.13], [-12.78, -9.58, 8.12], [-2.75, -5.14, 9.73], [-4.56, -7.69, 9.74], [-13.69, -10.26, 9.74], [-4.55, -2.56, 9.74], [-13.64, -7.1, 9.72], [-15.53, -9.64, 9.7], [-2.76, -1.94, 9.71], [-4.57, -4.46, 9.7], [-10.95, -0.0, 11.29], [-1.82, -2.56, 11.29], [-5.47, -5.12, 11.29], [-12.77, -7.69, 11.29], [-5.43, -1.96, 11.29], [-12.78, -4.5, 11.29], [-10.99, -7.07, 11.29], [-12.77, -9.58, 11.29], [-13.69, -5.14, 12.87], [-4.56, -7.69, 12.87], [-13.68, -10.25, 12.87], [-4.56, -2.55, 12.87], [-13.65, -7.1, 12.87], [-15.51, -9.64, 12.87], [-2.77, -1.93, 12.87], [-4.56, -4.45, 12.87], [-10.95, -0.0, 14.45], [-1.82, -2.56, 14.45], [-5.47, -5.12, 14.45], [-12.77, -7.69, 14.45], [-5.43, -1.96, 14.45], [-12.78, -4.5, 14.45], [-10.99, -7.07, 14.45], [-12.77, -9.58, 14.45], [-13.69, -5.14, 16.03], [-4.56, -7.69, 16.03], [-13.68, -10.25, 16.03], [-4.56, -2.55, 16.03], [-13.65, -7.1, 16.03], [-15.51, -9.64, 16.03], [-2.77, -1.93, 16.03], [-4.56, -4.45, 16.03], [-10.95, -0.0, 17.62], [-1.82, -2.56, 17.62], [-5.47, -5.12, 17.62], [-12.77, -7.69, 17.62], [-5.43, -1.96, 17.62], [-12.78, -4.5, 17.62], [-10.99, -7.07, 17.62], [-12.77, -9.58, 17.62], [-2.74, -5.14, 19.2], [-4.56, -7.7, 19.19], [-13.68, -10.25, 19.2], [-4.56, -2.55, 19.19], [-13.65, -7.09, 19.19], [-15.52, -9.64, 19.2], [-2.77, -1.93, 19.19], [-4.55, -4.45, 19.19], [-0.01, -0.0, 20.78], [-1.82, -2.55, 20.76], [-5.48, -5.12, 20.75], [-12.76, -7.69, 20.75], [-5.44, -1.95, 20.76], [-12.78, -4.5, 20.78], [-10.97, -7.07, 20.76], [-12.77, -9.59, 20.77], [-2.77, -5.13, 22.39], [-4.55, -7.7, 22.34], [-13.7, -10.25, 22.39], [-4.56, -2.52, 22.38], [-13.67, -7.08, 22.31], [-15.52, -9.63, 22.38], [-2.78, -1.91, 22.36], [-4.56, -4.42, 22.35], [-0.14, -0.08, 23.84], [-1.68, -2.65, 23.73], [-5.62, -5.21, 23.71], [-12.72, -7.76, 23.77], [-5.47, -1.9, 23.88], [-12.83, -4.47, 23.96], [-11.06, -7.03, 23.83], [-12.8, -9.55, 23.92], [-3.07, -3.19, 38.45], [-6.73, -10.17, 37.72], [-12.19, -6.76, 37.68], [-12.2, -4.15, 36.54], [-3.07, -1.57, 36.21], [-12.2, -8.91, 35.86], [-14.02, -6.33, 35.58], [-3.07, -3.73, 34.44], [-1.25, -0.31, 34.34], [-12.2, -7.24, 33.65], [-12.19, -2.8, 31.26], [-12.2, -9.77, 30.58], [-14.04, -6.31, 30.45], [-3.07, -3.67, 29.32], [-1.27, -1.17, 29.03], [-13.98, -8.46, 28.69], [-12.17, -5.94, 28.4], [-12.2, -3.29, 27.23], [-8.56, -10.13, 27.19], [-13.97, -6.85, 26.43], [-10.37, -3.19, 38.45], [-14.03, -10.17, 37.72], [-8.54, -6.76, 37.68], [-8.55, -4.15, 36.54], [-10.37, -1.57, 36.21], [-8.55, -8.91, 35.86], [-10.37, -6.33, 35.58], [-10.37, -3.73, 34.44], [-8.55, -0.31, 34.34], [-8.55, -7.24, 33.65], [-8.54, -2.8, 31.26], [-8.55, -9.77, 30.59], [-10.4, -6.3, 30.55], [-10.36, -3.66, 29.32], [-8.54, -1.16, 29.02], [-10.37, -8.44, 28.76], [-8.55, -5.89, 28.53], [-8.54, -3.29, 27.21], [-15.85, -10.11, 27.14], [-10.3, -6.79, 26.56], [-6.72, -3.19, 38.45], [-10.38, -10.17, 37.72], [-4.89, -6.76, 37.68], [-4.9, -4.15, 36.54], [-6.72, -1.57, 36.21], [-4.9, -8.91, 35.86], [-6.72, -6.33, 35.58], [-6.72, -3.73, 34.44], [-4.9, -0.31, 34.34], [-4.89, -7.24, 33.65], [-4.89, -2.8, 31.26], [-15.84, -9.76, 30.54], [-6.67, -6.31, 30.51], [-6.7, -3.67, 29.3], [-4.88, -1.18, 29.04], [-6.74, -8.47, 28.74], [-4.9, -5.94, 28.35], [-4.88, -3.3, 27.2], [-12.16, -10.15, 27.2], [-6.83, -6.83, 26.55]], "largest_force_eV_per_A": 0.043}, "run_times": ["structure search with the learned potential PET-MAD and D3 (252 atoms): 757 s on 16 vCPUs (AMD EPYC).", "r²SCAN+rVV10 potentials and edges of a bulk crystal in our DFT code (8 atoms): 8 s on 16 vCPUs (Intel Xeon).", "HSE06 band edges of a bulk crystal in our DFT code (8 atoms): 14 s on 16 vCPUs (Intel Xeon).", "r²SCAN+rVV10 relaxation of a slab in our DFT code, 3 runs (60 to 252 atoms): 112 to 1,253 s each on 16 vCPUs (AMD EPYC, Intel Xeon).", "r²SCAN+rVV10 single point of a slab in our DFT code (252 atoms): 503 s on 60 vCPUs (Intel Xeon).", "r²SCAN+rVV10 single point of a slab in our DFT code, 2 runs (60 to 192 atoms): 309 to 343 s each on 16 vCPUs (AMD EPYC, Intel Xeon)."]}